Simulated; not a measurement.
{"property": "local vibrational modes of a defect", "host": "β-Si₃N₄", "formula": "Si3N4", "defect": "P on a site of Si paired with an interstitial O", "symbol": "P_Si–O_i", "charge": "-1", "space_group_of_the_host": "P6_3/m", "series": ["Local modes of an interstitial O paired with another defect, in β-Si₃N₄", "Local modes of P_Si–O_i in β-Si₃N₄, by charge", "Local modes of P_Si–O_i(-1) across hosts"], "method": "Every value is calculated by DFT, and not measured, in the plane-wave PAW program VASP 6.6.1, and is in the meta-GGA r²SCAN unless it's under another method's name. The cell has 84 sites, on the lattice of r²SCAN in our DFT code, with one mean-value k-point, a cutoff of 500 eV and the PAW files N_GW_new, O_GW_new, P_GW and Si. Its charge has a uniform background, and its forces no correction for that. Each run began with a rough one in PBEsol, from neutral atoms, whose mismatch in charge can set off a BRMIX warning there. The form and spin that it starts from were the lowest at this charge in HSE06, in a search of many sites, shapes and spins in our DFT code, on an earlier build, in which this charge is stable for some Fermi levels. That leaves out states whose carrier spreads into the host's bands. Such a search misses a lower form in about 4% of cases. r²SCAN relaxed that start, and moved each light atom (P#2 and O#1) by ±0.02 Å along three axes. The other force constants began as the perfect supercell's in r²SCAN, with guessed springs for new bonds. Those that a local mode needs were then calculated, by further moves along it, until at least 95% of it lay along calculated moves. That analysis is by our own code. To compare methods, the screened hybrid HSE06 and the GGAs PBEsol and RPBE were each set to relax the defect in that cell, and to move it there along the highest of those modes, up to three (only the highest of a degenerate set), allowing for a small change in their shape. All keep that one lattice. Each method's own would change its values. There is no dispersion term, spin–orbit coupling, temperature or zero-point expansion of the lattice.", "lab_check": "For modes of heavier atoms, r²SCAN passed a check against 45 measured lines in semiconductors, with none in an oxide. It found no mode for one. Its harmonic values of the rest were 2.0% off on average and 9% at worst, and its changes between defects in one host were 8% off, with the right sign in 269 of the 270 that were over 3%. HSE06 was about 2% off, and PBEsol and RPBE 3 to 4% too low. Over both H and heavier atoms, 45 isotope shifts were 4.6% off. Most of the measured lines were read in abstracts, reviews and tables, and no mode in a gap of the host's bands was among them.", "known_error": "In 95 defects in oxides, nitrides and other crystals with wide gaps, a cell of about twice this size changed local modes by 0.5% on average and 2.6% at most, but for one that relaxed otherwise. A 2×2×2 k-mesh changed those of about 120 defects by 0.2% on average and 3% at most. Harder PAW files at 950 eV changed 115 defects' modes by 0.5% on average and 7% at most. Moving every atom changed three defects' by at most 0.2%. A mode near a band's edge can count as local in one cell and not in another, and one can be missed if it's weakly localised, above all in a gap, or if it lies mostly on a displaced neighbour. Under 1,000 cm⁻¹ HSE06's values, which come from its forces, are now and then rough. ", "definitions": "A local mode here lies outside the perfect crystal's phonon bands (over 1% above their top, or in a gap and 2.5% clear of them), and has at least 30% of its kinetic energy on the light atoms and their neighbours. The defect's other atoms may have modes of their own, which are given apart, and only where they were calculated and lie over 2% above the bands. The point group is that of the atoms within about 3 Å of the defect, to 0.05 Å. Modes that it makes degenerate are given as one, at their mean, since the cell's shape and its k-points can split them, and can lower the point group too. Wavenumbers are harmonic unless they're called anharmonic, and are for each element's commonest isotope. Whether a mode shows in infrared absorption or Raman scattering isn't calculated. A light atom's force constants and own wavenumbers are with every other atom held, along its three principal axes, and aren't lines of a spectrum. Its quartiles are those of the wavenumbers among which its kinetic energy along that axis is shared once all atoms move. Inside the host's bands these are rough, since they rest mostly on the perfect crystal's force constants, and are no sharp lines. A small v is a vacancy.", "notes": ["In its shape's description a list of an atom's neighbours stops at twelve, so more can lie within its range of lengths."], "structure_in_r²SCAN": {"shape": "One O lies between the sites, with 1 P at 1.49 Å, 9 N at 2.48 to 2.90 Å and 2 Si at 2.66 to 2.73 Å. One P lies between the sites, with 1 O at 1.49 Å and 3 N at 1.66 to 1.69 Å. A 4-fold site of Si is empty, 2.62 Å from the O and 1.14 Å from the P. Those two atoms are 1.49 Å apart.", "point_group": "Cs", "atoms_Å": {"O#1": "0.000 0.000 0.000", "P#2": "1.334 -0.661 0.001", "N#3": "0.961 -2.284 -0.002", "N#4": "2.172 -0.181 1.387", "N#5": "2.172 -0.184 -1.386", "N#6": "1.398 2.151 0.000", "N#7": "-2.588 0.189 -0.002", "Si#8": "-0.282 2.641 0.007", "Si#9": "-2.272 -1.520 -0.006", "N#10": "-1.106 2.172 -1.452", "N#11": "-1.104 2.176 1.462", "N#12": "-1.468 -2.028 1.452", "N#13": "-1.473 -2.029 -1.463"}, "largest_force_left_eV/Å": 0.003}, "electrons_in_r²SCAN": {"net_spin_μB": 0, "least_gap_within_one_spin_at_the_k_point_eV": 4.26, "energies_of_other_net_spins_above_it_unrelaxed_eV": {"2 μB": 4.64}}, "top_of_the_host's_phonon_bands_in_r²SCAN": "1121 cm⁻¹, from the force constants of a perfect cell of 168 sites. Those lack the long-range field of the longest longitudinal optical waves, which may lie higher, or in a gap. Without that field a gap among the optical bands can also close, and a mode in it then isn't listed.", "local_modes": [{"r²SCAN_wavenumber_cm⁻¹": 1179, "degeneracy": 1, "lies": "5% above the host's phonon bands, but so near them that the longest longitudinal optical waves, which the cell lacks, may reach it", "motion": "It mainly stretches P#2–O#1.", "shares_of_its_kinetic_energy": {"O#1": 0.6, "P#2": 0.32}, "moves_for_a_longest_of_1": {"O#1": "-0.88 0.47 0.00", "P#2": "0.46 -0.25 0.00", "N#4": "-0.04 0.04 -0.03", "N#5": "-0.04 0.04 0.04", "N#6": "-0.09 0.02 0.00", "N#7": "0.06 -0.01 0.01", "N#10": "0.00 -0.04 0.06", "N#11": "-0.02 -0.05 -0.08", "N#12": "-0.05 0.05 -0.02", "N#13": "-0.03 0.04 0.03"}, "changes_of_bonds_with_those_moves": {"O#1–P#2": 1.52, "P#2–N#3": -0.13, "P#2–N#4": -0.19, "P#2–N#5": -0.2, "O#1–N#3": 0.76, "O#1–N#5": 0.72, "O#1–N#4": 0.73, "O#1–N#7": -0.97, "O#1–Si#8": -0.52, "O#1–Si#9": -0.44, "O#1–N#10": -0.76, "O#1–N#11": -0.77, "O#1–N#12": -0.14, "O#1–N#13": -0.15}, "direction_of_O#1's_move": "90° from the c axis", "isotopes_in_r²SCAN": [{"change": "¹⁸O in place of ¹⁶O at O#1", "wavenumber_cm⁻¹": 1141, "shift_cm⁻¹": -38.2}], "by_method_cm⁻¹": {"r²SCAN": 1179, "HSE06": 1195, "PBEsol": 1138, "RPBE": 1140}, "methods'_range_as_%_of_their_mean": 4.8}, {"r²SCAN_wavenumber_cm⁻¹": 796, "degeneracy": 1, "lies": "in the gap between the host's phonon bands, from 735 to 854 cm⁻¹", "motion": "It's mostly a motion of other atoms, with under a tenth of its kinetic energy on P#2 and O#1.", "shares_of_its_kinetic_energy": {"N#4": 0.3, "N#5": 0.25, "N#3": 0.1, "P#2": 0.06}, "moves_for_a_longest_of_1": {"P#2": "-0.02 -0.04 -0.29", "N#3": "-0.02 0.01 0.58", "N#4": "0.26 0.90 0.35", "N#5": "-0.23 -0.81 0.36", "N#6": "-0.04 0.00 -0.24", "Si#8": "0.01 -0.01 0.08", "N#11": "-0.01 0.01 -0.05"}, "changes_of_bonds_with_those_moves": {"P#2–N#4": 0.93, "P#2–N#5": -0.85, "O#1–N#5": -0.34, "O#1–N#4": 0.34}, "by_method_cm⁻¹": {"r²SCAN": 796, "HSE06": 803, "PBEsol": 795, "RPBE": 797}, "methods'_range_as_%_of_their_mean": 1.0}], "modes_above_the_bands_on_the_defect's_other_atoms": [{"r²SCAN_wavenumber_cm⁻¹": 1217, "atom_with_the_largest_share": "N (73%), 2.9 Å from the nearest light atom, with Si at 1.63 Å and Si at 1.63 Å"}], "light_atoms_in_r²SCAN": [{"atom": "P#2", "neighbours_Å": {"O#1": 1.489, "N#3": 1.665, "N#4": 1.689, "N#5": 1.69}, "principal_axes": [{"axis": "-0.87 0.50 0.00", "force_constant_eV/Å²": 62.8, "own_wavenumber_cm⁻¹": 742, "quartiles_cm⁻¹": [200, 370, 1180]}, {"axis": "0.50 0.87 0.00", "force_constant_eV/Å²": 47.1, "own_wavenumber_cm⁻¹": 643, "quartiles_cm⁻¹": [400, 580, 820]}, {"axis": "0.00 0.00 1.00", "force_constant_eV/Å²": 40.5, "own_wavenumber_cm⁻¹": 596, "quartiles_cm⁻¹": [380, 530, 690]}]}, {"atom": "O#1", "neighbours_Å": {"P#2": 1.489, "N#3": 2.478, "N#6": 2.565, "N#5": 2.584, "N#4": 2.584, "N#7": 2.595, "Si#8": 2.656, "Si#9": 2.734, "N#10": 2.837, "N#11": 2.844, "N#12": 2.894, "N#13": 2.903}, "principal_axes": [{"axis": "-0.88 0.47 0.00", "force_constant_eV/Å²": 56.1, "own_wavenumber_cm⁻¹": 977, "quartiles_cm⁻¹": [400, 1180, 1180]}, {"axis": "0.47 0.88 0.00", "force_constant_eV/Å²": 10.5, "own_wavenumber_cm⁻¹": 423, "quartiles_cm⁻¹": [290, 330, 530]}, {"axis": "0.00 0.00 1.00", "force_constant_eV/Å²": 5.29, "own_wavenumber_cm⁻¹": 300, "quartiles_cm⁻¹": [150, 150, 370]}]}], "bonds_by_method_Å": {"O#1–P#2": {"r²SCAN": 1.489, "HSE06": 1.486, "PBEsol": 1.503, "RPBE": 1.506}}, "host_crystal": {"primitive_cell_Å": ["0.0000 0.0000 -2.9061", "3.8027 -6.5865 0.0000", "-7.6055 0.0000 0.0000"], "supercell_matrices": {"84 sites": [[2, 1, 0], [2, -1, -1], [-2, 0, -1]]}}, "run_times": ["r²SCAN relaxation, force constants and local modes, in VASP, in the small cell (85 atoms): 5,351 s on 16 vCPUs (AMD EPYC).", "HSE06 relaxation and displacements, in VASP, in the small cell (85 atoms): 1,574 s on 16 vCPUs (AMD EPYC).", "PBEsol relaxation and displacements, in VASP, in the small cell (85 atoms): 269 s on 16 vCPUs (AMD EPYC).", "RPBE relaxation and displacements, in VASP, in the small cell (85 atoms): 323 s on 16 vCPUs (Intel Xeon).", "r²SCAN single point at another spin, in VASP, in the small cell (85 atoms): 100 s on 16 vCPUs (Intel Xeon)."]}